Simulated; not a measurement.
{"material": "P-6m2 InSe(0001) on P6₃/mmc Li₃P(0001)", "family": "junctions of semiconductors and insulators", "design": {"substrate": "Li3P", "film": "InSe P-6m2", "fit": 1}, "method": "One abrupt interface between two stoichiometric slabs in vacuum, at 0 K, with the film strained to the substrate. Indices are on the axes of each space group's standard setting. Each crystal was relaxed beforehand in r²SCAN+rVV10 in VASP. The learned potential PET-MAD ranked its faces and endings, and with D3 chose the arrangement, and but for magnetic metals and some other magnets set the film's thinning and inner displacements and each slab's far face, which DFT holds as they are. r²SCAN+rVV10 in our DFT code (PAW, 480 eV, dipole correction) relaxed up to 6 Å on each side of the interface, and the same atoms of each slab alone, for up to three pairs of endings. The values are those of the pair with the highest work of separation less the cost of its two cuts, which is the potential's less what the bare slabs gain in DFT. Band edges are those of the unstrained bulk crystals in HSE06, plus any spin–orbit shift from r²SCAN in VASP, lined up by the atoms' potentials in each slab's middle, and followed to the interface along any field there.", "check_against_measurements": {"summary": "The valence offsets were compared with published measurements on 103 pairs, whatever face was measured, and the conduction offsets on 40, many of them derived from measured gaps. They were 0.91 and 0.93 eV off (root mean square). Half of the valence offsets were within 0.38 eV, but 19 missed by over 1 eV, and the worst by 3.9 eV. Sorted afterwards, those with a face that is said to be made neutral by a partly filled plane, or with a warning of a field, did no better than predicting no change, and those with a gap of over 6 eV were about 1.2 eV off. The work and the dipole are unchecked. About a fifth of the library was added after this comparison: most of its magnets, ordered alloys and semimetals, every crystal of over 24 atoms, and those with Pr, Nd or a noble gas.", "properties": {"valence offset": {"bar": "missed, with a mean error in a change of 0.92 eV, against a bar of 0.35 and 1.76 for predicting no change", "least_change_taken_as_resolved": "0.95 eV"}, "conduction offset": {"bar": "missed, with a mean error in a change of 0.70 eV, against a bar of 0.35 and 1.42 for predicting no change", "least_change_taken_as_resolved": "0.95 eV"}}}, "warnings": ["Nothing tests how far the two crystals would react in time, or whether this interface could be grown. Other faces, endings or oxygen contents can give very different values."], "caution": "Some of these results are doubtful; see the notes after them.", "substrate": {"formula": "Li3P", "space_group": "P6_3/mmc", "lattice_lengths_A": [4.221, 4.221, 7.534], "face": "(0001)", "cells_in_the_ending": 1, "outer_planes_before_relaxing": "Li, LiP at 1.3 Å, Li at 2.5 Å", "on_the_relaxed_bare_face": "each element's outermost atom lies at a depth of 0.0 Å for Li and 1.1 Å for P", "hse06_gap_eV": 1.28, "r2scan_rvv10_gap_without_spin_orbit_coupling_eV": 1.05, "spin_orbit_coupling_included": false, "bare_ionisation_energy_eV": 3.39, "bare_electron_affinity_eV": 2.11}, "film": {"formula": "InSe", "space_group": "P-6m2", "lattice_lengths_A": [4.026, 4.026, 16.891], "face": "(0001)", "cells_in_the_ending": 1, "outer_planes_before_relaxing": "Se, In at 1.3 Å", "on_the_relaxed_bare_face": "each element's outermost atom lies at a depth of 0.0 Å for Se and 1.2 Å for In", "note": "The lattice lengths are the unstrained crystal's, and the bare levels the strained film's.", "hse06_gap_eV": 1.1, "r2scan_rvv10_gap_without_spin_orbit_coupling_eV": 0.79, "spin_orbit_coupling_included": true, "bare_ionisation_energy_eV": 5.74, "bare_electron_affinity_eV": 4.64}, "fit": "1 cell of InSe(0001) on 1 of Li₃P(0001), with [11-20] along [11-20], in 15.4 Å² and 40 atoms; the film is strained by +4.9% and +4.9% in the plane and −3.6% along its normal", "values": {"valence_offset_eV": -0.68, "conduction_offset_eV": -0.87, "work_of_separation_J_per_m2": 0.47, "shortest_distance_across_A": 2.61, "interface_dipole_eV": 1.67, "alignment": "staggered (type II), with the lower conduction edge in InSe and the higher valence edge in Li₃P"}, "standard_errors": {"valence_offset_eV": 0.2, "conduction_offset_eV": 0.2, "interface_dipole_eV": 0.2}, "definitions": {"valence_offset_eV": "The film's valence edge less the substrate's.", "conduction_offset_eV": "The film's conduction edge less the substrate's.", "work_of_separation_J_per_m2": "The energy to part the interface into two relaxed slabs, with the film still strained.", "shortest_distance_across_A": "The shortest distance between an atom of the substrate and one of the film.", "interface_dipole_eV": "How far joining raises the film's levels against the substrate's, from where a common vacuum level puts them.", "standard_errors": "Rough allowances for tied endings, a field in a slab, charge in r²SCAN's bands or a semimetal's gap on the k-mesh. They aren't statistical, and leave out the method's own error."}, "search": ["the learned potential PET-MAD, with D3's dispersion, relaxed 32 placings, and has a work of separation of 0.59 J/m² for this one", "Li₃P ends, before relaxing and in one cell of its face, in Li, LiP at 1.3 Å, Li at 2.5 Å", "InSe ends, before relaxing and in one cell of its face, in Se, In at 1.3 Å"], "other_endings": [], "bonding": "shortest distance across 2.61 Å (Se–Li, the film's atom first); contacts within 1.17 times their covalent radii and 0.7 Å of both atoms' shortest: Se–Li 6.5 per nm² at 2.61 Å", "structure": {"cell_A": [[4.221, 0.0, 0.0], [-2.111, 3.656, 0.0], [0.0, 0.0, 67.2]], "symbols": "Li Li P Li Li Li P Li Li Li P Li Li Li P Li Li Li P Li Li Li P Li Se In In Se Se In In Se Se In In Se Se In In Se", "substrate_atoms": 24, "positions_from_the_learned_potential_A": [[2.11, 1.22, 6.95], [2.11, 3.66, 8.2], [-0.0, 2.44, 8.08], [2.11, 1.22, 9.37], [-0.0, 2.44, 10.61], [0.0, 0.0, 11.85], [2.11, 1.22, 11.85], [0.0, 2.44, 13.1], [2.11, 1.22, 14.36], [0.0, 0.0, 15.61], [0.0, 2.44, 15.61], [2.11, 1.22, 16.87], [0.0, 2.44, 18.13], [0.0, 0.0, 19.38], [2.11, 1.22, 19.38], [0.0, 2.44, 20.63], [2.11, 1.22, 21.9], [-2.11, 3.65, 23.15], [0.0, 2.44, 23.1], [2.11, 1.22, 24.37], [0.0, 2.43, 25.63], [2.11, 3.65, 26.83], [2.11, 1.21, 26.85], [-0.0, 2.44, 28.09], [2.06, 1.25, 60.25], [4.17, 0.03, 59.09], [4.17, 0.02, 56.29], [2.06, 1.24, 55.13], [-0.05, 2.45, 52.09], [2.06, 1.23, 50.93], [2.06, 1.23, 48.14], [-0.06, 2.45, 46.98], [2.06, 1.24, 43.95], [4.17, 0.02, 42.79], [4.17, 0.02, 40.0], [2.06, 1.24, 38.84], [-0.05, 2.45, 35.81], [2.06, 1.23, 34.67], [2.07, 1.23, 31.86], [-0.04, 2.45, 30.68]], "relaxed_positions_A": [[2.11, 1.22, 6.95], [2.11, 3.66, 8.2], [-0.0, 2.44, 8.08], [2.11, 1.22, 9.37], [-0.0, 2.44, 10.61], [0.0, 0.0, 11.85], [2.11, 1.22, 11.85], [0.0, 2.44, 13.1], [2.11, 1.22, 14.36], [0.0, 0.0, 15.61], [0.0, 2.44, 15.61], [2.11, 1.22, 16.87], [0.0, 2.44, 18.13], [0.0, 0.0, 19.38], [2.11, 1.22, 19.38], [0.0, 2.44, 20.63], [2.11, 1.22, 21.9], [-2.11, 3.65, 23.16], [0.0, 2.43, 23.13], [2.11, 1.22, 24.4], [0.0, 2.43, 25.65], [2.1, 3.66, 26.89], [2.1, 1.22, 26.91], [0.0, 2.43, 28.14], [2.07, 1.25, 60.27], [4.18, 0.03, 59.11], [4.18, 0.02, 56.3], [2.07, 1.24, 55.15], [-0.04, 2.45, 52.11], [2.07, 1.23, 50.95], [2.07, 1.23, 48.16], [-0.05, 2.45, 47.0], [2.07, 1.24, 43.97], [4.18, 0.02, 42.81], [4.18, 0.02, 40.02], [2.07, 1.24, 38.86], [-0.04, 2.45, 35.82], [2.07, 1.23, 34.7], [2.07, 1.23, 31.9], [-0.04, 2.45, 30.75]], "largest_force_eV_per_A": 0.013}, "notes_on_the_results": {"warnings": ["The slab of InSe carries a field, by which its levels are put 0.12 eV lower at the interface than in its middle. The values are less sure for that.", "In r²SCAN's narrower gaps the two crystals' bands overlap, so charge that passes between them may make the offsets too small."]}, "run_times": ["structure search with the learned potential PET-MAD and D3 (40 atoms): 67 s on 16 vCPUs (AMD EPYC).", "r²SCAN+rVV10 potentials and edges of a bulk crystal in our DFT code, 2 runs (8 atoms): 4 to 7 s each on 16 vCPUs (AMD EPYC).", "HSE06 band edges of a bulk crystal in our DFT code, 2 runs (8 atoms): 5 to 10 s each on 16 vCPUs (AMD EPYC).", "r²SCAN+rVV10 relaxation of a slab in our DFT code, 3 runs (16 to 40 atoms): 23 to 127 s each on 16 vCPUs (Intel Xeon).", "r²SCAN+rVV10 single point of a slab in our DFT code, 3 runs (16 to 40 atoms): 16 to 71 s each on 16 vCPUs (Intel Xeon)."]}